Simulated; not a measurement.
{"material": "P-4m2 InGaAs₂(100) [zincblende (110)] on Pnma SnSe(100)", "family": "junctions of semiconductors and insulators", "design": {"substrate": "SnSe", "film": "InGaAs2", "fit": 1}, "method": "One abrupt interface between two stoichiometric slabs in vacuum, at 0 K, with the film strained to the substrate. Indices are on the axes of each space group's standard setting. Each crystal was relaxed beforehand in r²SCAN+rVV10 in VASP. The learned potential PET-MAD ranked its faces and endings, and with D3 chose the arrangement, and but for magnetic metals and some other magnets set the film's thinning and inner displacements and each slab's far face, which DFT holds as they are. r²SCAN+rVV10 in our DFT code (PAW, 480 eV, dipole correction) relaxed up to 6 Å on each side of the interface, and the same atoms of each slab alone, for up to three pairs of endings. The values are those of the pair with the highest work of separation less the cost of its two cuts, which is the potential's less what the bare slabs gain in DFT. Band edges are those of the unstrained bulk crystals in HSE06, plus any spin–orbit shift from r²SCAN in VASP, lined up by the atoms' potentials in each slab's middle, and followed to the interface along any field there.", "check_against_measurements": {"summary": "The valence offsets were compared with published measurements on 103 pairs, whatever face was measured, and the conduction offsets on 40, many of them derived from measured gaps. They were 0.91 and 0.93 eV off (root mean square). Half of the valence offsets were within 0.38 eV, but 19 missed by over 1 eV, and the worst by 3.9 eV. Sorted afterwards, those with a face that is said to be made neutral by a partly filled plane, or with a warning of a field, did no better than predicting no change, and those with a gap of over 6 eV were about 1.2 eV off. The work and the dipole are unchecked. About a fifth of the library was added after this comparison: most of its magnets, ordered alloys and semimetals, every crystal of over 24 atoms, and those with Pr, Nd or a noble gas.", "properties": {"valence offset": {"bar": "missed, with a mean error in a change of 0.92 eV, against a bar of 0.35 and 1.76 for predicting no change", "least_change_taken_as_resolved": "0.95 eV"}, "conduction offset": {"bar": "missed, with a mean error in a change of 0.70 eV, against a bar of 0.35 and 1.42 for predicting no change", "least_change_taken_as_resolved": "0.95 eV"}}}, "warnings": ["Under this face, InGaAs₂'s ordered cell has planes with unlike shares of In and Ga, where a random alloy's are alike. So its bare levels and the values belong to this ordering and ending, and needn't be the alloy's.", "InGaAs₂ is a small ordered cell, which stands for a crystal whose mixed atoms are usually disordered. Its gap and band edges may differ from a random one's by a few tenths of an eV.", "Nothing tests how far the two crystals would react in time, or whether this interface could be grown. Other faces, endings or oxygen contents can give very different values."], "substrate": {"formula": "SnSe", "space_group": "Pnma", "lattice_lengths_A": [11.486, 4.112, 4.608], "face": "(100)", "cells_in_the_ending": 1, "outer_planes_before_relaxing": "Sn, Se at 0.3 Å, Se at 2.7 Å", "on_the_relaxed_bare_face": "each element's outermost atom lies at a depth of 0.0 Å for Sn and 0.3 Å for Se", "hse06_gap_eV": 0.98, "r2scan_rvv10_gap_without_spin_orbit_coupling_eV": 0.84, "spin_orbit_coupling_included": true, "bare_ionisation_energy_eV": 4.73, "bare_electron_affinity_eV": 3.74}, "film": {"formula": "InGaAs2", "space_group": "P-4m2", "lattice_lengths_A": [4.129, 4.129, 5.929], "face": "(100)", "cells_in_the_ending": 1, "outer_planes_before_relaxing": "InAs, GaAs at 2.1 Å", "on_the_relaxed_bare_face": "each element's outermost atom lies at a depth of 0.0 Å for As, 0.6 Å for In and 2.1 Å for Ga", "note": "The lattice lengths are the unstrained crystal's, and the bare levels the strained film's.", "hse06_gap_eV": 0.56, "r2scan_rvv10_gap_without_spin_orbit_coupling_eV": 0.33, "spin_orbit_coupling_included": true, "bare_ionisation_energy_eV": 5.0, "bare_electron_affinity_eV": 4.44}, "fit": "3 cells of InGaAs₂(100) on 4 of SnSe(100), with [010] along [010], in 75.8 Å² and 136 atoms; the film is strained by +3.6% and −0.4% in the plane and −1.2% along its normal", "values": {"valence_offset_eV": 0.33, "conduction_offset_eV": -0.1, "work_of_separation_J_per_m2": 0.4, "shortest_distance_across_A": 2.72, "interface_dipole_eV": 0.6, "alignment": "between types I and II, as the two conduction edges are nearly level"}, "standard_errors": {}, "definitions": {"valence_offset_eV": "The film's valence edge less the substrate's.", "conduction_offset_eV": "The film's conduction edge less the substrate's.", "work_of_separation_J_per_m2": "The energy to part the interface into two relaxed slabs, with the film still strained.", "shortest_distance_across_A": "The shortest distance between an atom of the substrate and one of the film.", "interface_dipole_eV": "How far joining raises the film's levels against the substrate's, from where a common vacuum level puts them."}, "search": ["the learned potential PET-MAD, with D3's dispersion, relaxed 32 placings of 2 pairs of endings, and has a work of separation of 0.39 J/m² for this one", "SnSe ends, before relaxing and in one cell of its face, in Sn, Se at 0.3 Å, Se at 2.7 Å", "InGaAs₂ ends, before relaxing and in one cell of its face, in InAs, GaAs at 2.1 Å", "InGaAs₂'s indices are on its ordered cell's axes, and its (100) is the (110) face of its parent zincblende"], "other_endings": ["in the same DFT with InGaAs₂ ending in GaAs, InAs at 2.1 Å, which ranks 0.04 J/m² behind: valence offset +0.41 eV, conduction offset −0.01 eV, dipole +0.91 eV and work of separation 0.36 J/m², with a bare ionisation energy of 5.23 eV for InGaAs₂ and Ga–Se nearest across (its joined cell's furthest atom, of Se, moved 1.62 Å; less sure, for a rearranged joined cell)"], "bonding": "shortest distance across 2.72 Å (In–Se, the film's atom first); contacts within 1.17 times their covalent radii and 0.7 Å of both atoms' shortest: In–Se 2.6 per nm² at 2.72–2.76 Å, As–Sn 2.6 per nm² at 2.78–2.83 Å", "structure": {"cell_A": [[4.112, 0.0, 0.0], [0.0, 18.432, 0.0], [0.0, 0.0, 60.48]], "symbols": "Sn Se Se Sn Sn Se Se Sn Sn Se Se Sn Sn Se Se Sn Sn Se Se Sn Sn Se Se Sn Sn Se Se Sn Sn Se Se Sn Sn Se Se Sn Sn Se Se Sn Sn Se Se Sn Sn Se Se Sn Sn Se Se Sn Sn Se Se Sn Sn Se Se Sn Sn Se Se Sn Ga As In As Ga As In As Ga As In As Ga As In As Ga As In As Ga As In As Ga As In As Ga As In As Ga As In As Ga As In As Ga As In As Ga As In As Ga As In As Ga As In As Ga As In As Ga As In As Ga As In As Ga As In As", "substrate_atoms": 64, "positions_from_the_learned_potential_A": [[3.07, 4.13, 7.28], [1.01, 2.27, 7.58], [3.07, 4.58, 9.98], [1.01, 1.81, 10.28], [3.08, 2.87, 13.04], [1.03, 0.09, 13.38], [3.08, 2.39, 15.77], [1.03, 0.56, 16.1], [3.08, 4.04, 18.78], [1.03, 2.22, 19.12], [3.08, 4.52, 21.51], [1.03, 1.74, 21.84], [3.08, 3.0, 24.54], [1.02, 0.15, 24.86], [3.07, 2.45, 27.22], [1.02, 0.61, 27.56], [3.07, 8.73, 7.28], [1.01, 6.88, 7.58], [3.07, 9.18, 9.98], [1.01, 6.42, 10.28], [3.08, 7.48, 13.04], [1.03, 4.7, 13.38], [3.08, 7.0, 15.77], [1.03, 5.17, 16.1], [3.08, 8.65, 18.78], [1.03, 6.82, 19.12], [3.08, 9.13, 21.51], [1.03, 6.35, 21.84], [3.08, 7.88, 24.55], [1.02, 4.83, 24.91], [3.07, 6.91, 27.74], [1.02, 4.97, 27.7], [3.07, 13.34, 7.28], [1.01, 11.49, 7.58], [3.07, 13.79, 9.98], [1.01, 11.03, 10.28], [3.08, 12.08, 13.04], [1.03, 9.3, 13.38], [3.08, 11.61, 15.77], [1.03, 9.78, 16.1], [3.08, 13.26, 18.78], [1.03, 11.43, 19.12], [3.08, 13.74, 21.51], [1.03, 10.96, 21.84], [3.09, 12.38, 24.16], [1.02, 9.63, 24.82], [3.06, 11.97, 28.27], [1.01, 10.08, 28.09], [3.07, 17.95, 7.28], [1.01, 16.09, 7.58], [3.07, 18.4, 9.98], [1.01, 15.63, 10.28], [3.08, 16.69, 13.04], [1.03, 13.91, 13.38], [3.08, 16.22, 15.77], [1.03, 14.39, 16.1], [3.08, 17.87, 18.78], [1.03, 16.04, 19.12], [3.08, 18.34, 21.51], [1.03, 15.56, 21.84], [3.08, 16.75, 24.63], [1.03, 14.05, 24.76], [3.07, 16.45, 27.37], [1.01, 14.61, 27.71], [0.98, 4.43, 52.44], [3.03, 5.55, 53.2], [3.04, 7.09, 51.02], [0.98, 2.6, 50.84], [0.98, 4.06, 48.82], [3.04, 5.49, 48.88], [3.03, 7.12, 46.81], [0.97, 2.62, 46.81], [0.97, 4.05, 44.77], [3.03, 5.46, 44.77], [3.03, 7.12, 42.73], [0.97, 2.62, 42.73], [0.97, 4.05, 40.7], [3.03, 5.46, 40.69], [3.03, 7.12, 38.66], [0.97, 2.62, 38.66], [0.97, 4.05, 36.62], [3.03, 5.46, 36.62], [3.04, 7.07, 34.52], [0.98, 2.66, 34.56], [0.99, 4.06, 32.48], [3.05, 5.49, 32.38], [3.06, 7.34, 30.45], [0.99, 2.75, 30.39], [0.98, 16.72, 52.44], [3.03, 17.84, 53.2], [3.04, 0.95, 51.02], [0.98, 14.88, 50.84], [0.98, 16.35, 48.82], [3.04, 17.77, 48.88], [3.03, 0.97, 46.81], [0.97, 14.91, 46.81], [0.97, 16.33, 44.77], [3.03, 17.75, 44.77], [3.03, 0.97, 42.73], [0.97, 14.91, 42.73], [0.97, 16.33, 40.7], [3.03, 17.75, 40.69], [3.03, 0.97, 38.66], [0.97, 14.91, 38.66], [0.97, 16.33, 36.62], [3.03, 17.75, 36.62], [3.03, 0.99, 34.59], [0.98, 14.92, 34.6], [0.99, 16.28, 32.53], [3.04, 17.69, 32.53], [3.04, 1.32, 30.97], [1.0, 14.88, 30.53], [0.98, 10.58, 52.44], [3.03, 11.7, 53.2], [3.04, 13.23, 51.02], [0.98, 8.74, 50.84], [0.98, 10.2, 48.82], [3.04, 11.63, 48.88], [3.03, 13.26, 46.81], [0.97, 8.76, 46.81], [0.97, 10.19, 44.77], [3.03, 11.6, 44.77], [3.03, 13.26, 42.73], [0.97, 8.76, 42.73], [0.97, 10.19, 40.7], [3.03, 11.6, 40.69], [3.03, 13.26, 38.66], [0.97, 8.76, 38.66], [0.97, 10.19, 36.62], [3.03, 11.6, 36.62], [3.04, 13.28, 34.59], [0.98, 8.71, 34.64], [0.99, 10.18, 32.68], [3.05, 11.55, 32.62], [3.06, 13.27, 30.68], [1.0, 8.92, 30.61]], "relaxed_positions_A": [[3.07, 4.13, 7.28], [1.01, 2.27, 7.58], [3.07, 4.58, 9.98], [1.01, 1.81, 10.28], [3.08, 2.87, 13.04], [1.03, 0.09, 13.38], [3.08, 2.39, 15.77], [1.03, 0.56, 16.1], [3.08, 4.04, 18.78], [1.03, 2.22, 19.12], [3.08, 4.52, 21.51], [1.03, 1.74, 21.84], [3.08, 3.0, 24.54], [1.02, 0.13, 24.86], [3.07, 2.44, 27.21], [1.02, 0.59, 27.57], [3.07, 8.73, 7.28], [1.01, 6.88, 7.58], [3.07, 9.18, 9.98], [1.01, 6.42, 10.28], [3.08, 7.48, 13.04], [1.03, 4.7, 13.38], [3.08, 7.0, 15.77], [1.03, 5.17, 16.1], [3.08, 8.65, 18.78], [1.03, 6.82, 19.12], [3.08, 9.13, 21.51], [1.03, 6.35, 21.84], [3.08, 7.85, 24.52], [1.02, 4.82, 24.92], [3.07, 6.92, 27.71], [1.01, 4.98, 27.7], [3.07, 13.34, 7.28], [1.01, 11.49, 7.58], [3.07, 13.79, 9.98], [1.01, 11.03, 10.28], [3.08, 12.08, 13.04], [1.03, 9.3, 13.38], [3.08, 11.61, 15.77], [1.03, 9.78, 16.1], [3.08, 13.26, 18.78], [1.03, 11.43, 19.12], [3.08, 13.74, 21.51], [1.03, 10.96, 21.84], [3.08, 12.36, 24.14], [1.02, 9.58, 24.83], [3.06, 11.91, 28.28], [1.0, 10.04, 28.07], [3.07, 17.95, 7.28], [1.01, 16.09, 7.58], [3.07, 18.4, 9.98], [1.01, 15.63, 10.28], [3.08, 16.69, 13.04], [1.03, 13.91, 13.38], [3.08, 16.22, 15.77], [1.03, 14.39, 16.1], [3.08, 17.87, 18.78], [1.03, 16.04, 19.12], [3.08, 18.34, 21.51], [1.03, 15.56, 21.84], [3.07, 16.72, 24.62], [1.02, 14.02, 24.76], [3.07, 16.44, 27.35], [1.01, 14.6, 27.7], [0.99, 4.44, 52.45], [3.05, 5.56, 53.21], [3.05, 7.09, 51.03], [0.99, 2.6, 50.84], [0.99, 4.06, 48.83], [3.05, 5.49, 48.88], [3.04, 7.12, 46.81], [0.99, 2.62, 46.81], [0.99, 4.05, 44.78], [3.04, 5.46, 44.77], [3.04, 7.12, 42.74], [0.99, 2.62, 42.74], [0.99, 4.05, 40.7], [3.04, 5.46, 40.7], [3.04, 7.12, 38.66], [0.99, 2.62, 38.66], [0.99, 4.05, 36.62], [3.04, 5.46, 36.62], [3.04, 7.08, 34.52], [0.99, 2.66, 34.56], [0.99, 4.07, 32.48], [3.05, 5.5, 32.38], [3.06, 7.34, 30.44], [0.99, 2.76, 30.39], [0.99, 16.73, 52.45], [3.05, 17.84, 53.21], [3.05, 0.95, 51.03], [0.99, 14.89, 50.84], [0.99, 16.35, 48.83], [3.05, 17.78, 48.88], [3.04, 0.98, 46.81], [0.99, 14.91, 46.81], [0.99, 16.34, 44.78], [3.04, 17.75, 44.77], [3.04, 0.98, 42.74], [0.99, 14.91, 42.74], [0.99, 16.34, 40.7], [3.04, 17.75, 40.7], [3.04, 0.98, 38.66], [0.99, 14.91, 38.66], [0.99, 16.34, 36.62], [3.04, 17.75, 36.62], [3.04, 0.98, 34.57], [0.99, 14.92, 34.6], [0.99, 16.28, 32.53], [3.05, 17.68, 32.51], [3.04, 1.32, 30.97], [1.0, 14.88, 30.52], [0.99, 10.58, 52.45], [3.05, 11.7, 53.21], [3.05, 13.24, 51.03], [0.99, 8.74, 50.84], [0.99, 10.21, 48.83], [3.05, 11.63, 48.88], [3.04, 13.27, 46.81], [0.99, 8.77, 46.81], [0.99, 10.19, 44.78], [3.04, 11.61, 44.77], [3.04, 13.27, 42.74], [0.99, 8.77, 42.74], [0.99, 10.19, 40.7], [3.04, 11.61, 40.7], [3.04, 13.27, 38.66], [0.99, 8.77, 38.66], [0.99, 10.19, 36.62], [3.04, 11.61, 36.62], [3.04, 13.28, 34.59], [0.99, 8.72, 34.65], [0.99, 10.19, 32.69], [3.05, 11.56, 32.61], [3.06, 13.26, 30.64], [1.0, 8.92, 30.62]], "largest_force_eV_per_A": 0.028}, "run_times": ["structure search with the learned potential PET-MAD and D3 (136 atoms): 199 s on 16 vCPUs (AMD EPYC).", "r²SCAN+rVV10 potentials and edges of a bulk crystal in our DFT code, 2 runs (4 to 8 atoms): 6 to 18 s each on 16 vCPUs (AMD EPYC).", "HSE06 band edges of a bulk crystal in our DFT code, 2 runs (4 to 8 atoms): 7 to 15 s each on 16 vCPUs (AMD EPYC).", "r²SCAN+rVV10 relaxation of a slab in our DFT code, 5 runs (64 to 136 atoms): 94 to 414 s each on 16 vCPUs (AMD EPYC, Intel Xeon).", "r²SCAN+rVV10 single point of a slab in our DFT code, 5 runs (64 to 136 atoms): 77 to 480 s each on 16 vCPUs (AMD EPYC, Intel Xeon)."]}